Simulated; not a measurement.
{"subject": "Segregation of P to the Σ11 (113)[1-10] symmetric tilt boundary of Rh (fcc)", "series": ["Guests at the Σ11 (113)[1-10] symmetric tilt boundary of Rh (fcc), in which the guest changes", "P at the grain boundaries of Rh (fcc), in which the boundary changes", "P at the Σ11 (113)[1-10] symmetric tilt boundary of fcc metals, in which the host changes"], "method": "Plane-wave PAW r²SCAN, at a cutoff of 450 eV, with no spin–orbit coupling, zero-point energy or entropy. The periodic cell has 168 sites and one guest for every 0.84 nm² of the boundary, 8.9 Å from its images. Its size is fixed, and its second boundary, whose atoms are held, is 13.9 Å away. The learned potential PET-MAD proposed forms at the boundary from 46 starts. r²SCAN relaxed 6 of those forms, mostly the likeliest to be lowest. The perfect crystal, in a cell of 108 sites, was searched likewise. The starts had the guest both on sites and in holes, and an atom that it replaces goes to the perfect crystal. A guest beside a vacancy wasn't tried, and a large one may lie lower there. Relaxations ran to 0.015 eV/Å, looser than the program's default, on 5 k-points with a Gaussian smearing of 0.25 eV. Each energy is a single point on 24 k-points, at a smearing of 0.15 eV, with a search for lower electronic states, extrapolated to no smearing. In those the program solves a few k-points and interpolates to the rest, which isn't its default, and the search's trials take a coarser mesh. The other cells' meshes are about as dense. The other methods are such single points on r²SCAN's lowest structures, scaled to their own volume of Rh: PBEsol (360 eV, lengths × 0.9943) and RPBE (360 eV, lengths × 1.0142). Neighbours are an element's atoms up to 1.25 times as far as its nearest. A segregation energy is a form's energy less that of the guest's lowest form in the perfect crystal, so a negative one means that the boundary binds it. Whether the guest would dissolve or precipitate isn't tested.", "known_errors": "In our tests on 14 cases in metals, twice the area moved the lowest segregation energy by 0.04 eV on average (6% of the mean size, and at most 0.20 eV), and the change in the work of separation by 0.05 eV on average (5% of the mean size, and at most 0.39 eV). Harder searches on other potentials found a form over 0.05 eV lower, in the bulk or at the boundary, in none of 40 random cases, and on the faces in 1 of 40.", "lab_check": "This sort missed its lab check, of segregation energies in metals. Differences between guests' enthalpies in one metal were off by 0.43 eV, or 139% of their measured size. The median of three of our higher-energy boundaries stood for a polycrystal. Ours is the lowest site's energy at 0 K, while a measurement is made hot, and averages over many sites.", "clean_boundary": {"method": "r²SCAN", "crystal": "fcc", "sigma": 11, "disorientation_deg": 50.48, "energy_J_m2": 0.515, "excess_volume_A": 0.12, "work_of_separation_J_m2": 4.86, "roomiest_hole_radius_A": 2.05, "roomiest_hole_radius_in_the_bulk_A": 1.9, "repeat_in_coincidence_cells": 1, "found_by": "A search of 3,020 trials on interatomic potentials, ranked by the learned PET-MAD, varied the grains' slide, the boundary's number of atoms and its repeat, at the crystal's composition. r²SCAN relaxed the lowest candidates, and this is the lowest of those that ended soundly, or the simplest that ties with it."}, "in_the_perfect_crystal": [{"form": "in place of Rh", "r²SCAN": {"site_without_the_guest": {"neighbours": "12 Rh at a mean 2.69 Å", "Voronoi_volume_A3": 13.7}, "guest_to_neighbours_A": {"Rh": [2.5, 2.52, 2.52, 2.54, 2.65, 2.65, 2.69, 2.69, 2.81, 2.82, 2.83, 2.85]}, "guest_Voronoi_volume_A3": 13.4, "largest_move_of_the_host_A": 0.03, "guest_Bader_charge_e": -0.08}}, {"form": "interstitial", "r²SCAN": {"nearest_site_of_the_clean_cell_A": 1.9, "guest_to_neighbours_A": {"Rh": [2.15, 2.15, 2.15, 2.15, 2.15, 2.15]}, "guest_Voronoi_volume_A3": 9.9, "largest_move_of_the_host_A": 0.25, "guest_Bader_charge_e": 0.57, "above_the_lowest_eV": 1.03}}], "at_the_boundary": [{"form": "interstitial, on the plane", "such_places_per_nm2": 8.35, "r²SCAN": {"nearest_site_of_the_clean_cell_A": 1.98, "guest_to_neighbours_A": {"Rh": [2.19, 2.19, 2.22, 2.22, 2.23, 2.23, 2.6, 2.6]}, "guest_Voronoi_volume_A3": 10.0, "largest_move_of_the_host_A": 0.21, "guest_Bader_charge_e": 0.29, "segregation_energy_eV": -0.78}}, {"form": "in place of Rh, 1.3 Å from the plane", "such_places_per_nm2": 16.7, "r²SCAN": {"site_without_the_guest": {"neighbours": "11 Rh at a mean 2.67 Å", "Voronoi_volume_A3": 14.1}, "guest_to_neighbours_A": {"Rh": [2.35, 2.45, 2.45, 2.48, 2.48, 2.61, 2.68, 2.69, 2.83]}, "guest_Voronoi_volume_A3": 13.0, "largest_move_of_the_host_A": 0.39, "guest_Bader_charge_e": -0.01, "segregation_energy_eV": -0.68}}, {"form": "in place of Rh, 2.3 Å from the plane", "such_places_per_nm2": 16.7, "r²SCAN": {"site_without_the_guest": {"neighbours": "12 Rh at a mean 2.69 Å", "Voronoi_volume_A3": 13.8}, "guest_off_that_site_A": 0.45, "guest_to_neighbours_A": {"Rh": [2.39, 2.4, 2.42, 2.42, 2.47, 2.69, 2.7, 2.89, 2.98, 2.98]}, "guest_Voronoi_volume_A3": 13.4, "largest_move_of_the_host_A": 0.1, "guest_Bader_charge_e": -0.01, "segregation_energy_eV": -0.06}}, {"form": "in place of Rh, 3.5 Å from the plane (the tightest site)", "such_places_per_nm2": 16.7, "r²SCAN": {"site_without_the_guest": {"neighbours": "12 Rh at a mean 2.68 Å", "Voronoi_volume_A3": 13.6}, "guest_to_neighbours_A": {"Rh": [2.46, 2.46, 2.5, 2.51, 2.61, 2.68, 2.68, 2.77, 2.81, 2.81, 2.87, 2.87]}, "guest_Voronoi_volume_A3": 13.3, "largest_move_of_the_host_A": 0.05, "guest_Bader_charge_e": -0.06, "segregation_energy_eV": -0.05}}, {"form": "in place of Rh, on the plane (the roomiest site)", "such_places_per_nm2": 8.35, "r²SCAN": {"site_without_the_guest": {"neighbours": "12 Rh at a mean 2.73 Å", "Voronoi_volume_A3": 14.5}, "guest_off_that_site_A": 0.44, "guest_to_neighbours_A": {"Rh": [2.37, 2.4, 2.48, 2.56, 2.67, 2.69, 2.79, 2.8]}, "guest_Voronoi_volume_A3": 14.3, "largest_move_of_the_host_A": 0.11, "guest_Bader_charge_e": -0.03, "segregation_energy_eV": -0.03}}, {"form": "interstitial, 1.7 Å from the plane", "such_places_per_nm2": 16.7, "r²SCAN": {"nearest_site_of_the_clean_cell_A": 1.78, "guest_to_neighbours_A": {"Rh": [2.14, 2.14, 2.18, 2.18, 2.18, 2.18]}, "guest_Voronoi_volume_A3": 10.1, "largest_move_of_the_host_A": 0.37, "guest_Bader_charge_e": 0.5, "segregation_energy_eV": 0.71}}], "lowest_form": {"segregation_energy_eV": {"r²SCAN": -0.78, "PBEsol": -0.61, "RPBE": -0.85}, "agreement": "The methods agree on the sign. In r²SCAN, PBEsol and RPBE the boundary binds the guest. They span 0.24 eV, or 28% of the largest."}, "cohesion": {"method": "The cell is parted at the weakest cut that was found for the clean boundary (others may be as weak) by 13 Å of vacuum, with a dipole correction, and relaxed. The change in the work of separation is the guest's energy on the faces less that in its lowest form at the boundary (Rice and Wang's measure), so a positive one strengthens it and a negative one embrittles it. This is ideal brittle parting, with no plasticity, and it matters only as far as the guest gathers there. r²SCAN relaxed 3 of the potential's forms on the faces.", "lab_check": "This sort passed its lab check, of the sign of a guest's effect on cohesion in metals. Most of those measurements are loose, and the size of the change is unchecked.", "with_the_guest_in_its_lowest_form_on_or_just_under_either_face": {"form": "added, 0.8 Å beyond the outermost plane of a face", "r²SCAN": {"guest_to_neighbours_A": {"Rh": [2.3, 2.3, 2.38, 2.38, 2.64]}, "largest_move_of_the_host_A": 0.12, "guest_Bader_charge_e": -0.03, "change_in_work_function_eV": 0.1, "segregation_energy_eV": -2.52}, "change_in_work_of_separation_eV_per_guest": {"r²SCAN": -1.74, "PBEsol": -1.84, "RPBE": -1.48}, "at_this_coverage": {"r²SCAN": {"J_m2": -0.33, "percent_of_the_clean_work": -6.8}}, "agreement": "The methods agree on the sign. In r²SCAN, PBEsol and RPBE it lowers the work of separation of the boundary. They span 0.36 eV, or 20% of the largest."}, "with_the_guest_left_where_that_cut_finds_it": "the same form"}, "structure": {"about": "The lowest form at the boundary, relaxed in r²SCAN, in Å, from the guest outwards. The boundary is normal to z.", "cell": [[9.406, 4.457, 0.0], [0.0, 8.913, 0.0], [0.0, 0.0, 27.75]], "atoms": "P 0.00 0.00 0.00; Rh 1.46 1.63 0.00; Rh -1.46 1.63 0.00; Rh -1.44 -1.06 -1.32; Rh 1.44 -1.06 -1.32; Rh 1.44 -1.06 1.33; Rh -1.44 -1.06 1.33; Rh 0.00 1.07 -2.37; Rh 0.00 1.07 2.37; Rh 0.00 -3.03 0.00; Rh -2.72 1.07 -2.37; Rh -2.72 1.08 2.37; Rh 2.72 1.07 -2.37; Rh 2.72 1.08 2.37; Rh 0.00 3.54 -1.28; Rh 0.00 3.54 1.29; Rh 0.00 -1.39 -3.56; Rh 0.00 -1.39 3.56; Rh 2.71 -3.01 0.00; Rh -2.72 -3.01 0.00; Rh 4.05 1.48 0.00; Rh -4.05 1.48 0.00; Rh -4.05 -0.94 -1.28; Rh 4.05 -0.94 -1.28; Rh -4.05 -0.94 1.28; Rh 4.05 -0.94 1.28; Rh -1.34 -3.41 2.38; Rh -1.34 -3.41 -2.38; Rh 1.35 -3.42 -2.38; Rh 1.35 -3.41 2.38; Rh 2.71 3.53 -1.29; Rh 2.71 3.53 1.30; Rh 2.71 -1.37 -3.57; Rh -2.71 -1.37 -3.57; Rh -2.70 -1.37 3.57; Rh 2.71 -1.37 3.57; Rh -1.35 3.08 -3.52; Rh 1.35 3.08 -3.52; Rh -1.35 3.08 3.52; Rh 1.35 3.08 3.52; Rh -1.34 0.66 -4.66; Rh 1.34 0.66 -4.66; Rh -1.34 0.65 4.66; Rh 1.35 0.65 4.66; Rh -4.03 -3.37 2.35; Rh -4.03 -3.37 -2.35; Rh 0.00 -3.81 -4.68; Rh 0.00 -3.81 4.68; Rh -2.71 -5.38 -1.29; Rh -2.71 -5.38 1.30; Rh 4.03 3.09 -3.54; Rh 4.03 3.09 3.54; Rh -4.03 0.66 -4.67; Rh 4.04 0.66 -4.67; Rh -4.03 0.66 4.68; Rh 4.04 0.66 4.68; Rh -1.35 -1.78 -5.82; Rh 1.35 -1.78 -5.82; Rh -1.34 -1.78 5.82; Rh 1.35 -1.78 5.82; Rh 0.00 2.68 -5.81; Rh 0.00 2.68 5.81; Rh -2.69 -3.80 -4.67; Rh -2.69 -3.80 4.68; Rh -2.68 2.68 -5.81; Rh 2.69 2.68 -5.81; Rh -2.68 2.68 5.81; Rh 2.69 2.68 5.81; Rh 0.00 0.25 -6.95; Rh 0.00 0.25 6.96; Rh 4.03 5.54 -2.35; Rh 4.03 5.54 2.35; Rh -4.04 -1.78 -5.83; Rh -4.04 -1.77 5.83; Rh 4.04 -1.78 -5.83; Rh 4.04 -1.77 5.83; Rh 2.69 5.11 -4.67; Rh 2.69 5.11 4.68; Rh -2.69 0.25 -6.96; Rh 2.69 0.25 -6.96; Rh -2.68 0.25 6.96; Rh 2.69 0.25 6.96; Rh -4.03 -5.82 3.54; Rh -4.03 -5.82 -3.54; Rh -1.34 -4.21 -6.96; Rh -1.34 -4.21 6.96; Rh 0.00 -2.18 -8.10; Rh 0.00 -2.18 8.10; Rh 1.34 4.70 -6.96; Rh 1.34 4.71 6.96; Rh 1.34 2.27 -8.10; Rh -1.34 2.27 -8.10; Rh 1.34 2.27 8.10; Rh -1.34 2.27 8.10; Rh 2.69 -2.18 -8.10; Rh -2.69 -2.18 -8.10; Rh -2.69 -2.18 8.10; Rh 2.69 -2.18 8.10; Rh -4.03 -4.21 -6.96; Rh -4.03 -4.21 6.96; Rh 4.03 4.71 -6.96; Rh 4.03 4.71 6.96; Rh 4.03 2.27 -8.10; Rh -4.03 2.27 -8.10; Rh 4.03 2.27 8.10; Rh -4.03 2.27 8.10; Rh -1.34 -0.16 -9.24; Rh 1.34 -0.16 -9.24; Rh -1.34 -0.16 9.24; Rh 1.34 -0.16 9.24; Rh -4.03 -0.16 -9.24; Rh 4.03 -0.16 -9.24; Rh -4.03 -0.16 9.25; Rh 4.03 -0.16 9.25; Rh 0.00 4.30 -9.24; Rh 0.00 4.30 9.24; Rh 2.69 4.30 -9.24; Rh 0.00 1.87 -10.37; Rh 2.69 4.30 9.25; Rh 0.00 1.87 10.38; Rh -2.69 -4.62 -9.24; Rh -2.69 -4.62 9.25; Rh -1.34 -2.58 -10.38; Rh 1.35 -2.58 -10.38; Rh -1.34 -2.58 10.38; Rh 1.34 -2.58 10.38; Rh -2.69 1.87 -10.37; Rh 2.69 1.87 -10.37; Rh -2.69 1.87 10.38; Rh 2.69 1.87 10.38; Rh -4.03 -2.59 -10.38; Rh -4.03 -2.58 10.38; Rh 0.00 -0.57 -11.55; Rh 0.00 -0.57 11.56; Rh -2.69 -0.56 -11.55; Rh 2.69 -0.57 -11.55; Rh -2.69 -0.57 11.56; Rh 2.69 -0.57 11.56; Rh 1.34 3.89 -11.55; Rh 1.34 3.89 11.56; Rh -1.34 -5.02 -11.55; Rh -1.34 -5.02 11.56; Rh -1.34 1.45 -12.61; Rh 1.34 1.45 -12.61; Rh -1.34 1.45 12.61; Rh 1.34 1.45 12.61; Rh 4.03 6.33 -10.38; Rh 4.03 6.33 10.38; Rh 4.03 3.89 -11.56; Rh 4.03 3.89 11.56; Rh 0.00 -3.00 -12.61; Rh 0.00 -3.00 12.61; Rh -4.03 -5.02 -11.56; Rh -4.03 -5.02 11.56; Rh -2.69 -3.00 -12.61; Rh 2.69 -3.00 -12.61; Rh -2.69 -3.00 12.61; Rh 2.69 -3.00 12.61; Rh -4.03 1.45 -12.61; Rh 4.03 1.45 -12.61; Rh -4.03 1.45 12.61; Rh 4.03 1.45 12.61; Rh -1.34 -0.98 -13.87; Rh 1.34 -0.98 -13.87; Rh 0.00 3.48 -13.87; Rh -4.03 -0.98 -13.87; Rh 4.03 -0.98 -13.87; Rh 2.69 3.48 -13.87; Rh -2.69 -5.43 -13.87"}, "run_times": ["relaxations with the learned potential PET-MAD, which propose the guest's sites, 3 runs (108 to 168 atoms): 115 to 243 s each on 16 vCPUs (AMD EPYC).", "r²SCAN relaxation, 3 runs (108 to 109 atoms): 100 to 263 s each on 8 vCPUs (AMD EPYC).", "r²SCAN single point, with a search for lower electronic states, in the DFT code, 8 runs (108 to 169 atoms): 33 to 257 s each on one H200.", "r²SCAN single point, with a search for lower electronic states, in the DFT code, 4 runs (109 to 169 atoms): 35 to 271 s each on one H100.", "PBEsol stresses of the perfect crystal, for its lattice, in the DFT code (1 atoms): 6 s on 16 vCPUs (AMD EPYC).", "PBEsol single point, with a search for lower electronic states, in the DFT code, 2 runs (108 atoms): 144 to 214 s each on 8 vCPUs (AMD EPYC).", "RPBE stresses of the perfect crystal, for its lattice, in the DFT code (1 atoms): 5 s on 16 vCPUs (AMD EPYC).", "RPBE single point, with a search for lower electronic states, in the DFT code, 2 runs (108 atoms): 247 to 356 s each on 8 vCPUs (AMD EPYC).", "r²SCAN relaxation, 8 runs (168 to 169 atoms): 14 to 20 s each on one H200.", "r²SCAN relaxation (168 atoms): 13 s on one H100.", "r²SCAN relaxation, 4 runs (168 to 169 atoms): 478 to 557 s each on 16 vCPUs (AMD EPYC, Intel Xeon).", "PBEsol single point, with a search for lower electronic states, in the DFT code (169 atoms): 802 s on 16 vCPUs (AMD EPYC).", "PBEsol single point, with a search for lower electronic states, in the DFT code (168 atoms): 33 s on one H100.", "RPBE single point, with a search for lower electronic states, in the DFT code (169 atoms): 999 s on 16 vCPUs (AMD EPYC).", "RPBE single point, with a search for lower electronic states, in the DFT code, 2 runs (168 atoms): 42 to 52 s each on one H100.", "PBEsol single point, with a search for lower electronic states, in the DFT code, 2 runs (168 to 169 atoms): 37 to 47 s each on one H200.", "RPBE single point, with a search for lower electronic states, in the DFT code (169 atoms): 47 s on one H200."]}